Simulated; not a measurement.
{"formula": "FrAsH", "space_group": "C2/m", "property": "effective masses", "method": {"name": "r²SCAN+rVV10 without spin–orbit coupling or phonons, as the bare bands' conductivity masses, averaged over each edge's carriers at 300 K", "program": "The DFT code and BoltzTraP2 26.3.1", "known_error": "In our tests against HSE06 with spin–orbit coupling, r²SCAN's mean masses were 8% off for the electrons of 12 semiconductors and 13% off for the holes of nine, which were mostly too light."}, "notes": ["A carrier's mass is the harmonic mean over directions.", "The distance to the next band is the least at one k-point, among the states within 0.1 eV of the edge.", "Coordinates of k are in the reciprocal axes of the conventional cell.", "The remaining notes are on the crystal's structure and ground state.", "Nearly all the compounds of Fr from which the hull is built are copies of like elements' compounds, so a missing competing phase is likelier than usual."], "caution": "The crystal's structure or ground state is in some doubt; see the notes after the results.", "values": {"electron_mass_mₑ": 0.34, "electron_masses_by_direction_mₑ": {"along b": 0.32, "at 31° from [101]": 0.33, "at 14° from [10−1]": 0.37}, "electron_density_of_states_mass_mₑ": 0.52, "effective_density_of_conduction_states_at_300_K_per_cm3": 9.5e+18, "conduction_bottom_at": "near k = (0.47, 0, 0.14)", "distance_to_the_next_conduction_band_eV": 0.74, "hole_mass_mₑ": 0.65, "hole_masses_by_direction_mₑ": {"along b": 0.37, "at 17° from the normal to the ab plane": 0.7, "at 17° from a": 2.0}, "hole_density_of_states_mass_mₑ": 0.78, "effective_density_of_valence_states_at_300_K_per_cm3": 1.7e+19, "valence_top_at": "zone-boundary point k = (1, 0, 0)", "distance_to_the_next_valence_band_eV": 1.87}, "structure": {"cell": {"a": 12.036, "b": 5.817, "c": 5.01, "beta": 84.49}, "sites": [["Fr", "4i", 0.1363, 0, 0.1885], ["As", "4i", 0.4258, 0, 0.3436], ["H", "4i", 0.3334, 0, 0.58]], "relaxed_in": "r²SCAN+rVV10", "starting_structure": "a guess, made by putting other elements into another crystal's structure, with its cell estimated from like compounds, by learned potentials and a fit to DFT's volumes"}, "ground_state": {"method": "r²SCAN+rVV10", "program": "dft", "energy_above_hull_meV_per_atom": 0, "magnetic_order": "none"}, "notes_on_the_results": {"notes": ["The remaining notes are on the crystal's structure and ground state.", "At its size, the gap in r²SCAN+rVV10 is typically 20 to 40% too narrow, by our tests, and can be under half the real one."]}, "run_times": {"this_property": ["r²SCAN+rVV10 single point with band energies, 2 runs (6 atoms, 144 k-points): 12 s (bands at 1 k-point) and 20 s (bands at 95 k-points) on 4 vCPUs (AMD EPYC).", "r²SCAN+rVV10 single point with band energies, 4 runs (6 atoms, 144 k-points): from 9 s (bands at 250 k-points) to 13 s (bands at 320 k-points) on 16 vCPUs (AMD EPYC), summing to 45 s.", "BoltzTraP2, band interpolation and Boltzmann transport (6 atoms, 3 bands, 569 irreducible k-points): 6 s on 4 vCPUs (AMD EPYC).", "Together these used 15 vCPU-minutes."]}}